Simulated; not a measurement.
{"formula": "Mn4B3", "space_group": "Pnma", "property": "magnetic ground state among collinear orders", "method": {"name": "r²SCAN", "program": "dft", "known_error": "On metals of V to Ni other than oxides and halides in our tests, it told rightly whether a magnet has a net moment or is an antiferromagnet in 82 of 96, made strong magnets' net moments 14% too large on average, and gave moments to 13 of 22 that have no magnetic order. Its competing phases and elements may have used any of our builds. Put on one zero, their energies agreed within 0.13 meV per atom in nine of ten, but about one magnetic run in fifty ended in another state."}, "notes": ["The moments are spins alone, and a site's is that within a sphere whose radius is about 0.4 of its atom's shortest bond.", "A label such as Mn1 counts that element's sites, in the structure's order.", "Plain r²SCAN's moments in the antiferromagnetic metals that we tested were about right where the measured ones are large, but 1 to 2 μB too high where those are about 2 μB or less. Plain r²SCAN also gives moments, small or large, to many metals that have no magnetic order."], "caution": "Some of these results are doubtful; see the notes after them.", "structure": {"cell": {"a": 12.371, "b": 2.983, "c": 6.77}, "sites": [["Mn", "4c", 0.0502, 0.25, 0.2484], ["Mn", "4c", 0.1272, 0.25, 0.8444], ["Mn", "4c", 0.3018, 0.25, 0.6249], ["Mn", "4c", 0.3461, 0.25, 0.0102], ["B", "4c", 0.0237, 0.25, 0.5611], ["B", "4c", 0.24, 0.25, 0.3224], ["B", "4c", 0.4624, 0.25, 0.521]], "relaxed_in": "r²SCAN", "starting_structure": "a guess, made by putting other elements into another crystal's structure, and relaxing or resizing it with learned potentials"}, "values": {"magnetic_order": "antiferromagnetic", "kind_of_order_is_decided_in_this_method": true, "net_moment_μB_per_formula_unit": 0.0, "site_moments_μB": {"Mn1": [2.21, -2.21, 1.97, -1.97], "Mn2": [2.62, -2.62, 2.59, -2.59], "Mn3": [1.37, -1.37, 0.08, -0.08], "Mn4": [2.66, -2.66, 2.5, -2.5], "B1": [0.11, -0.11, 0.06, -0.06], "B2": [0.17, -0.17, 0.07, -0.07], "B3": [0.1, -0.1, 0.0]}, "list_of_orders": [{"order": "the ground state's order (spins opposed in none of the Mn3–Mn4 pairs at 2.48 Å, none of the Mn2–Mn3 pairs at 2.58 Å, none at 2.62 Å, half of the Mn1–Mn4 pairs at 2.67 Å and none of the Mn1–Mn2 pairs at 2.72 Å)", "energy_meV_per_magnetic_atom": -2.4}, {"order": "parallel spins", "energy_meV_per_magnetic_atom": 0}, {"order": "spins opposed in none of the Mn3–Mn4 pairs at 2.48 Å, all of the Mn2–Mn3 pairs at 2.58 Å, none at 2.62 Å, all of the Mn1–Mn4 pairs at 2.67 Å and none of the Mn1–Mn2 pairs at 2.72 Å", "energy_meV_per_magnetic_atom": 21}, {"order": "spins opposed in all of the Mn3–Mn4 pairs at 2.48 Å, none of the Mn2–Mn3 pairs at 2.58 Å, all at 2.62 Å, none of the Mn1–Mn4 pairs at 2.67 Å and none of the Mn1–Mn2 pairs at 2.72 Å", "energy_meV_per_magnetic_atom": 31}]}, "ground_state": {"method": "r²SCAN", "program": "dft", "energy_above_hull_meV_per_atom": 78}, "notes_on_the_results": {"notes": ["By their coarse meshes of k-points, the list's energies can be several meV off.", "Learned potentials relaxed some other structures of this formula and put them higher, and DFT didn't calculate them, so one may still be lower.", "Spins are parallel out to 2.62 Å, and opposed in half of the Mn1–Mn4 pairs at 2.65 Å and in all of the Mn3–Mn4 pairs at 2.67 Å.", "This is the lowest state found from 59 collinear starts. The list's distances and energies, per magnetic atom, are from rougher runs with fewer k-points, on the structure relaxed from parallel spins. With the two compared states relaxed and with the full k-points, this state lies 9.9 meV per magnetic atom below parallel spins. The list leaves out further states, from +33 up. The atoms that count as magnetic here are 7/8 of the Mn.", "In its magnetic order, a distortion shifts atoms by up to 0.03 Å, which is averaged out in the structure that is given."]}}